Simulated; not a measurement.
{"material": "P2₁ HfZrO₄(001) [ferroelectric hafnia (100)] on R-3m BaSiF₆(10-10)", "family": "junctions of semiconductors and insulators", "design": {"substrate": "BaSiF6", "film": "HfZrO4 P2_1", "fit": 1}, "method": "One abrupt interface between two stoichiometric slabs in vacuum, at 0 K, with the film strained to the substrate. Indices are on the axes of each space group's standard setting. Each crystal was relaxed beforehand in r²SCAN+rVV10 in VASP. The learned potential PET-MAD ranked its faces and endings, and with D3 chose the arrangement, and but for magnetic metals and some other magnets set the film's thinning and inner displacements and each slab's far face, which DFT holds as they are. r²SCAN+rVV10 in our DFT code (PAW, 480 eV, dipole correction) relaxed up to 6 Å on each side of the interface, and the same atoms of each slab alone, for up to three pairs of endings. The values are those of the pair with the highest work of separation less the cost of its two cuts, which is the potential's less what the bare slabs gain in DFT. Band edges are those of the unstrained bulk crystals in HSE06, plus any spin–orbit shift from r²SCAN in VASP, lined up by the atoms' potentials in each slab's middle, and followed to the interface along any field there.", "check_against_measurements": {"summary": "The valence offsets were compared with published measurements on 103 pairs, whatever face was measured, and the conduction offsets on 40, many of them derived from measured gaps. They were 0.91 and 0.93 eV off (root mean square). Half of the valence offsets were within 0.38 eV, but 19 missed by over 1 eV, and the worst by 3.9 eV. Sorted afterwards, those with a face that is said to be made neutral by a partly filled plane, or with a warning of a field, did no better than predicting no change, and those with a gap of over 6 eV were about 1.2 eV off. The work and the dipole are unchecked. About a fifth of the library was added after this comparison: most of its magnets, ordered alloys and semimetals, every crystal of over 24 atoms, and those with Pr, Nd or a noble gas.", "properties": {"valence offset": {"bar": "missed, with a mean error in a change of 0.92 eV, against a bar of 0.35 and 1.76 for predicting no change", "least_change_taken_as_resolved": "0.95 eV"}, "conduction offset": {"bar": "missed, with a mean error in a change of 0.70 eV, against a bar of 0.35 and 1.42 for predicting no change", "least_change_taken_as_resolved": "0.95 eV"}}}, "warnings": ["Under this face, HfZrO₄'s ordered cell has planes with unlike shares of Hf and Zr, where a random alloy's are alike. So its bare levels and the values belong to this ordering and ending, and needn't be the alloy's.", "HfZrO₄ is a small ordered cell, which stands for a crystal whose mixed atoms are usually disordered. Its gap and band edges may differ from a random one's by a few tenths of an eV.", "Nothing tests how far the two crystals would react in time, or whether this interface could be grown. Other faces, endings or oxygen contents can give very different values."], "caution": "Some of these results are doubtful; see the notes after them.", "substrate": {"formula": "BaSiF6", "space_group": "R-3m", "lattice_lengths_A": [7.131, 7.131, 6.939], "face": "(10-10)", "cells_in_the_ending": 1, "outer_planes_before_relaxing": "F, F₂ at 0.7 Å, BaSi at 1.4 Å, F₃ at 2.1 Å", "on_the_relaxed_bare_face": "each element's outermost atom lies at a depth of 0.0 Å for F, 1.3 Å for Si and 1.4 Å for Ba", "hse06_gap_eV": 10.32, "r2scan_rvv10_gap_without_spin_orbit_coupling_eV": 8.84, "spin_orbit_coupling_included": true, "bare_ionisation_energy_eV": 10.52, "bare_electron_affinity_eV": 0.2}, "film": {"formula": "HfZrO4", "space_group": "P2_1", "lattice_lengths_A": [5.039, 5.06, 5.247], "face": "(001)", "cells_in_the_ending": 1, "outer_planes_before_relaxing": "O, O at 0.5 Å, Hf at 1.0 Å, Hf at 1.4 Å (the cut goes through a plane of O₂, and leaves it partly filled, with O)", "on_the_relaxed_bare_face": "each element's outermost atom lies at a depth of 0.0 Å for O, 1.0 Å for Hf and 3.6 Å for Zr", "note": "The lattice lengths are the unstrained crystal's, and the bare levels the strained film's.", "hse06_gap_eV": 5.72, "r2scan_rvv10_gap_without_spin_orbit_coupling_eV": 4.6, "spin_orbit_coupling_included": true, "bare_ionisation_energy_eV": 8.83, "bare_electron_affinity_eV": 3.11}, "fit": "2 cells of HfZrO₄(001) on 1 of BaSiF₆(10-10), with [1-10] along [0001], in 49.5 Å² and 168 atoms; the film is strained by −0.1% and −2.9% in the plane and +1.4% along its normal", "values": {"valence_offset_eV": 2.55, "conduction_offset_eV": -2.05, "work_of_separation_J_per_m2": 0.55, "shortest_distance_across_A": 2.37, "interface_dipole_eV": 0.86, "alignment": "straddling (type I), with the lower conduction edge in HfZrO₄ and the higher valence edge in HfZrO₄"}, "standard_errors": {}, "definitions": {"valence_offset_eV": "The film's valence edge less the substrate's.", "conduction_offset_eV": "The film's conduction edge less the substrate's.", "work_of_separation_J_per_m2": "The energy to part the interface into two relaxed slabs, with the film still strained.", "shortest_distance_across_A": "The shortest distance between an atom of the substrate and one of the film.", "interface_dipole_eV": "How far joining raises the film's levels against the substrate's, from where a common vacuum level puts them."}, "search": ["the learned potential PET-MAD, with D3's dispersion, relaxed 32 placings of 2 pairs of endings, and has a work of separation of 0.55 J/m² for this one", "BaSiF₆ ends, before relaxing and in one cell of its face, in F, F₂ at 0.7 Å, BaSi at 1.4 Å, F₃ at 2.1 Å", "HfZrO₄ ends, before relaxing and in one cell of its face, in O, O at 0.5 Å, Hf at 1.0 Å, Hf at 1.4 Å (the cut goes through a plane of O₂, and leaves it partly filled, with O)", "HfZrO₄'s indices are on its ordered cell's axes, and its (001) is the (100) face of its parent ferroelectric hafnia", "HfZrO₄ is chiral, and the search may have laid it in either hand"], "other_endings": ["in the same DFT with HfZrO₄ ending in O, O at 0.5 Å, Zr at 1.1 Å, Zr at 1.4 Å (the cut goes through a plane of O₂, and leaves it partly filled, with O), which ranks 0.17 J/m² behind: valence offset +3.11 eV, conduction offset −1.49 eV, dipole +0.40 eV and work of separation 0.57 J/m², with a bare ionisation energy of 7.81 eV for HfZrO₄ and Zr–F nearest across (its joined cell's furthest atom, of Zr, moved 1.41 Å; less sure, for a rearranged joined cell and a rearranged bare slab)"], "bonding": "shortest distance across 2.37 Å (Hf–F, the film's atom first); contacts within 1.17 times their covalent radii and 0.7 Å of both atoms' shortest: Hf–F 4.0 per nm² at 2.37–2.41 Å, O–Ba 4.0 per nm² at 2.73–2.95 Å", "structure": {"cell_A": [[6.939, 0.0, 0.0], [0.0, 7.131, 0.0], [0.0, 0.0, 56.0]], "symbols": "F F F Ba Si F F F F F F Ba Si F F F F F F Ba Si F F F F F F Ba Si F F F F F F Ba Si F F F F F F Ba Si F F F F F F Ba Si F F F F F F Ba Si F F F F F F Ba Si F F F O O Zr Zr O O O O Hf Hf O O O O Zr Zr O O O O Hf Hf O O O O Zr Zr O O O O Hf Hf O O O O Zr Zr O O O O Hf Hf O O O O Zr Zr O O O O Hf Hf O O O O Zr Zr O O O O Hf Hf O O O O Zr Zr O O O O Hf Hf O O O O Zr Zr O O O O Hf Hf O O", "substrate_atoms": 72, "positions_from_the_learned_potential_A": [[4.62, 7.13, 7.53], [6.69, 1.18, 8.19], [6.7, 5.97, 8.19], [2.18, 0.0, 9.0], [5.69, 0.0, 8.82], [4.69, 5.93, 9.55], [4.68, 1.2, 9.55], [0.15, 3.57, 9.65], [6.65, 0.01, 10.27], [2.2, 4.74, 10.19], [2.19, 2.39, 10.19], [4.72, 3.57, 10.97], [1.2, 3.57, 10.93], [0.26, 2.37, 11.69], [0.26, 4.76, 11.69], [2.46, 7.13, 11.69], [2.27, 3.57, 12.25], [4.46, 1.18, 12.37], [4.46, 5.95, 12.37], [6.92, 0.0, 13.03], [3.47, 7.13, 13.06], [2.47, 5.94, 13.75], [2.47, 1.19, 13.75], [4.78, 3.57, 13.75], [4.47, 7.13, 14.43], [6.78, 4.75, 14.43], [6.78, 2.38, 14.43], [2.31, 3.57, 15.12], [5.78, 3.57, 15.12], [4.78, 2.38, 15.8], [4.78, 4.75, 15.8], [0.16, 7.13, 15.81], [6.78, 3.57, 16.49], [2.16, 1.19, 16.49], [2.16, 5.94, 16.49], [4.63, 7.13, 17.18], [1.16, 7.13, 17.18], [0.16, 5.94, 17.86], [0.16, 1.19, 17.86], [2.47, 3.57, 17.86], [2.16, 7.13, 18.55], [4.47, 4.75, 18.55], [4.47, 2.38, 18.55], [6.94, 3.57, 19.24], [3.47, 3.57, 19.24], [2.47, 2.38, 19.92], [2.47, 4.75, 19.92], [4.78, 7.13, 19.92], [4.47, 3.57, 20.61], [6.78, 1.19, 20.61], [6.78, 5.94, 20.61], [2.31, 0.01, 21.3], [5.78, 7.12, 21.29], [4.77, 5.92, 21.93], [4.8, 1.16, 22.02], [0.05, 3.73, 22.12], [6.8, 7.09, 22.65], [2.08, 4.82, 22.88], [2.03, 2.46, 22.55], [4.52, 3.57, 23.42], [1.09, 3.55, 23.45], [0.05, 2.32, 24.02], [0.13, 4.66, 24.31], [2.66, 0.35, 24.14], [2.12, 3.3, 24.74], [4.53, 1.38, 25.12], [4.75, 6.21, 24.47], [0.23, 0.03, 25.4], [3.68, 7.09, 25.42], [2.8, 5.73, 25.67], [2.57, 0.71, 26.56], [4.83, 6.85, 26.72], [5.48, 3.81, 48.47], [5.42, 0.07, 48.32], [0.31, 0.17, 47.47], [3.7, 0.2, 47.33], [6.83, 1.91, 46.63], [0.24, 5.6, 46.35], [1.94, 0.29, 45.83], [5.1, 0.07, 45.51], [5.47, 2.03, 44.9], [5.56, 5.48, 44.58], [0.18, 1.39, 43.98], [3.92, 1.84, 43.56], [5.66, 3.63, 43.26], [5.37, 6.65, 42.77], [0.38, 0.15, 42.22], [3.74, 0.29, 41.88], [6.61, 1.84, 41.36], [0.18, 5.7, 40.81], [1.92, 0.35, 40.62], [4.9, 0.05, 40.09], [5.46, 2.06, 39.58], [5.58, 5.48, 39.23], [0.17, 1.32, 38.7], [3.94, 1.85, 38.17], [5.67, 3.63, 37.99], [5.37, 6.65, 37.45], [0.38, 0.15, 36.9], [3.74, 0.29, 36.57], [6.61, 1.84, 36.04], [0.18, 5.7, 35.5], [1.92, 0.35, 35.3], [4.9, 0.05, 34.77], [5.46, 2.06, 34.26], [5.58, 5.48, 33.92], [0.17, 1.32, 33.38], [3.94, 1.83, 32.88], [5.67, 3.63, 32.62], [5.38, 6.67, 32.14], [0.35, 0.13, 31.57], [3.73, 0.26, 31.23], [6.75, 1.85, 30.69], [0.25, 5.66, 30.29], [2.03, 0.3, 29.66], [5.1, 0.11, 29.47], [5.6, 2.0, 28.86], [5.46, 5.52, 28.62], [0.33, 1.77, 27.78], [4.04, 2.36, 27.73], [2.02, 0.24, 48.47], [1.95, 3.64, 48.32], [3.78, 3.74, 47.47], [0.23, 3.76, 47.33], [3.36, 5.47, 46.63], [3.71, 2.04, 46.35], [5.41, 3.86, 45.83], [1.63, 3.63, 45.51], [2.0, 5.6, 44.9], [2.09, 1.91, 44.58], [3.65, 4.96, 43.98], [0.45, 5.41, 43.56], [2.19, 0.06, 43.26], [1.9, 3.08, 42.77], [3.85, 3.71, 42.22], [0.27, 3.85, 41.88], [3.14, 5.41, 41.36], [3.65, 2.13, 40.81], [5.39, 3.91, 40.62], [1.43, 3.62, 40.09], [1.99, 5.62, 39.58], [2.11, 1.91, 39.23], [3.64, 4.89, 38.7], [0.47, 5.41, 38.17], [2.2, 0.06, 37.99], [1.9, 3.08, 37.45], [3.85, 3.71, 36.9], [0.27, 3.85, 36.57], [3.14, 5.41, 36.04], [3.65, 2.13, 35.5], [5.39, 3.91, 35.3], [1.43, 3.62, 34.77], [1.99, 5.62, 34.26], [2.11, 1.91, 33.92], [3.64, 4.89, 33.38], [0.46, 5.4, 32.89], [2.18, 0.07, 32.6], [1.93, 3.12, 32.15], [3.84, 3.7, 31.56], [0.29, 3.83, 31.26], [3.22, 5.41, 30.69], [3.7, 2.08, 30.28], [5.48, 3.87, 29.82], [1.56, 3.6, 29.45], [1.91, 5.5, 28.86], [2.26, 1.97, 28.52], [3.62, 5.12, 28.03], [0.26, 5.59, 27.62]], "relaxed_positions_A": [[4.62, 7.13, 7.53], [6.69, 1.18, 8.19], [6.7, 5.97, 8.19], [2.18, 0.0, 9.0], [5.69, 0.0, 8.82], [4.69, 5.93, 9.55], [4.68, 1.2, 9.55], [0.15, 3.57, 9.65], [6.65, 0.01, 10.27], [2.2, 4.74, 10.19], [2.19, 2.39, 10.19], [4.72, 3.57, 10.97], [1.2, 3.57, 10.93], [0.26, 2.37, 11.69], [0.26, 4.76, 11.69], [2.46, 7.13, 11.69], [2.27, 3.57, 12.25], [4.46, 1.18, 12.37], [4.46, 5.95, 12.37], [6.92, 0.0, 13.03], [3.47, 7.13, 13.06], [2.47, 5.94, 13.75], [2.47, 1.19, 13.75], [4.78, 3.57, 13.75], [4.47, 7.13, 14.43], [6.78, 4.75, 14.43], [6.78, 2.38, 14.43], [2.31, 3.57, 15.12], [5.78, 3.57, 15.12], [4.78, 2.38, 15.8], [4.78, 4.75, 15.8], [0.16, 7.13, 15.81], [6.78, 3.57, 16.49], [2.16, 1.19, 16.49], [2.16, 5.94, 16.49], [4.63, 7.13, 17.18], [1.16, 7.13, 17.18], [0.16, 5.94, 17.86], [0.16, 1.19, 17.86], [2.47, 3.57, 17.86], [2.16, 7.13, 18.55], [4.47, 4.75, 18.55], [4.47, 2.38, 18.55], [6.94, 3.57, 19.24], [3.47, 3.57, 19.24], [2.47, 2.38, 19.92], [2.47, 4.75, 19.92], [4.78, 7.13, 19.92], [4.47, 3.57, 20.61], [6.78, 1.19, 20.61], [6.78, 5.94, 20.61], [2.31, 0.01, 21.3], [5.78, 7.12, 21.29], [4.77, 5.92, 21.93], [4.8, 1.16, 22.02], [0.05, 3.72, 22.09], [6.8, 7.09, 22.65], [2.08, 4.81, 22.86], [2.02, 2.45, 22.54], [4.52, 3.58, 23.41], [1.08, 3.55, 23.43], [0.04, 2.33, 24.0], [0.12, 4.66, 24.28], [2.66, 0.34, 24.11], [2.1, 3.31, 24.72], [4.53, 1.36, 25.08], [4.76, 6.2, 24.45], [0.24, 0.03, 25.38], [3.69, 7.08, 25.4], [2.8, 5.72, 25.65], [2.58, 0.71, 26.53], [4.83, 6.84, 26.7], [5.49, 3.81, 48.45], [5.43, 0.07, 48.31], [0.32, 0.17, 47.46], [3.71, 0.19, 47.32], [6.84, 1.9, 46.62], [0.25, 5.6, 46.33], [1.95, 0.29, 45.81], [5.11, 0.07, 45.5], [5.48, 2.03, 44.89], [5.56, 5.47, 44.56], [0.19, 1.39, 43.97], [3.93, 1.84, 43.55], [5.67, 3.63, 43.25], [5.38, 6.65, 42.76], [0.39, 0.15, 42.21], [3.74, 0.28, 41.87], [6.62, 1.84, 41.34], [0.19, 5.7, 40.8], [1.92, 0.34, 40.6], [4.9, 0.05, 40.07], [5.47, 2.05, 39.56], [5.59, 5.48, 39.22], [0.18, 1.32, 38.68], [3.95, 1.84, 38.16], [5.68, 3.63, 37.98], [5.38, 6.65, 37.44], [0.39, 0.15, 36.89], [3.75, 0.28, 36.55], [6.62, 1.84, 36.03], [0.19, 5.7, 35.48], [1.93, 0.34, 35.29], [4.9, 0.05, 34.76], [5.47, 2.05, 34.25], [5.59, 5.48, 33.9], [0.18, 1.32, 33.36], [3.95, 1.82, 32.87], [5.68, 3.63, 32.61], [5.38, 6.66, 32.12], [0.36, 0.13, 31.56], [3.74, 0.25, 31.21], [6.74, 1.84, 30.69], [0.25, 5.65, 30.27], [2.04, 0.3, 29.64], [5.1, 0.1, 29.46], [5.6, 1.99, 28.85], [5.47, 5.52, 28.61], [0.32, 1.76, 27.77], [4.05, 2.35, 27.72], [2.02, 0.24, 48.45], [1.96, 3.63, 48.31], [3.79, 3.73, 47.46], [0.24, 3.76, 47.32], [3.37, 5.47, 46.62], [3.72, 2.04, 46.33], [5.41, 3.85, 45.81], [1.64, 3.63, 45.5], [2.01, 5.59, 44.89], [2.1, 1.91, 44.56], [3.66, 4.95, 43.97], [0.46, 5.41, 43.55], [2.2, 0.06, 43.25], [1.91, 3.08, 42.76], [3.86, 3.71, 42.21], [0.28, 3.85, 41.87], [3.15, 5.41, 41.34], [3.66, 2.13, 40.8], [5.39, 3.91, 40.6], [1.43, 3.62, 40.07], [2.0, 5.62, 39.56], [2.12, 1.91, 39.22], [3.65, 4.88, 38.68], [0.48, 5.41, 38.16], [2.21, 0.06, 37.98], [1.91, 3.08, 37.44], [3.86, 3.71, 36.89], [0.28, 3.85, 36.55], [3.15, 5.41, 36.03], [3.66, 2.13, 35.48], [5.39, 3.91, 35.29], [1.44, 3.62, 34.76], [2.0, 5.62, 34.25], [2.12, 1.91, 33.9], [3.65, 4.88, 33.36], [0.47, 5.4, 32.87], [2.19, 0.07, 32.59], [1.93, 3.1, 32.14], [3.85, 3.7, 31.54], [0.3, 3.82, 31.24], [3.2, 5.41, 30.69], [3.7, 2.08, 30.26], [5.49, 3.87, 29.81], [1.57, 3.59, 29.44], [1.91, 5.5, 28.84], [2.27, 1.98, 28.51], [3.63, 5.11, 28.03], [0.27, 5.58, 27.6]], "largest_force_eV_per_A": 0.078}, "notes_on_the_results": {"warnings": ["HfZrO₄'s bare levels, and so the dipole, are those of its partly filled plane, and may be far from a real surface's. So may the line-up, where the crystals hardly bond."]}, "run_times": ["structure search with the learned potential PET-MAD and D3 (168 atoms): 711 s on 16 vCPUs (AMD EPYC).", "r²SCAN+rVV10 potentials and edges of a bulk crystal in our DFT code, 2 runs (8 to 12 atoms): 7 to 9 s each on 16 vCPUs (AMD EPYC, Intel Xeon).", "HSE06 band edges of a bulk crystal in our DFT code, 2 runs (8 to 12 atoms): 8 to 15 s each on 16 vCPUs (AMD EPYC, Intel Xeon).", "r²SCAN+rVV10 relaxation of a slab in our DFT code, 5 runs (72 to 168 atoms): 77 to 560 s each on 16 vCPUs (AMD EPYC, Intel Xeon).", "r²SCAN+rVV10 single point of a slab in our DFT code, 5 runs (72 to 168 atoms): 97 to 406 s each on 16 vCPUs (AMD EPYC, Intel Xeon)."]}